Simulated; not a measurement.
{"series": "Thermal ALD from TiBr4 and Al(C2H5)3", "what_changes": "the film or its face", "about": "These values are gathered from the members' own records, and the series may have further members that aren't given here. A pair of members is compared in the methods that have both. The methods disagree on it if two put it in opposite orders, each by more than any stated margin, and it's otherwise too close to tell if one is within that margin. Signs are counted likewise. A percentage is null where the mean size is within the margin. Agreement between methods doesn't show that they're right.", "quantities": [{"quantity": "the width of the film's window of self-limited growth up to 400 °C, in K (25 for each temperature in it)", "methods_and_checks": ["Our own mean-field simulations of thermal ALD on one face of the film, every 25 °C from 50 to 650 °C, with rate constants from plane-wave DFT: rev-vdW-DF2's structures and vibrations, and each functional's single points. Doses are 10 Pa of the precursor for 2 s and 100 Pa of each co-reactant for 10 s. optB88-vdW is close kin to rev-vdW-DF2, and RPBE has no dispersion, which can give a molecule a false barrier to landing. The model has only the film's own surface and buries free carbon only where a quantity says so, so it can miss the decomposition that ends a real window. It assumes that by-products never return, so that an uphill cycle can run, that a dose of Si or B limits itself, and that just one layer of a compound film can react in a cycle, and mixes freely. It also assumes that H and a co-reactant's own species don't crowd the precursor's, though in DFT's layers they do. Many windows rest on that, so a note gives rev-vdW-DF2's value with shared crowding where it differs. Each cycle has its own list of steps, whose choice can change a carbon-bearing precursor's growth hundreds of times, and decide whether there is any. A full layer can jam, since a step's products need their whole size in it, which can give a false lack of growth. Growth can be very sensitive to those sizes: making one residue 7% smaller cut one cycle's a hundredfold, and giving fragments that differ only in H their own sizes, in place of one, moved some onsets by over 200 K, in several functionals alike. Growth counts as the film's where it's near its composition, the precursor doesn't go on depositing with its residues, and no one foreign solid stays favoured, with over one atom a nm² of its foreign elements on the face, through all the doses (in unlimited growth, the precursor's) of the last cycle, or of most of the last ones where they swing. One usually is after some dose, so a real film may be impure. Growth doesn't count as self-limited where a longer dose of the precursor, or of a co-reactant with Al or Zn, was found to raise the deposit steeply, to several layers. All four functionals put every checked deposition from a halide, a carbonyl or RuO4 too far uphill, by about half of its enthalpy's mean size, so a lack of growth, or etching, may be false even where they agree. This model missed our pass mark against published processes (70% of each outcome right, and temperatures within 50 K, better than guessing their median and 75% in order). So did an earlier version, whose cases guided its changes. It ran at its own doses, on flat faces, and is fitted to no case, but wasn't built blind to any. Growth counted, self-limited or not, at any temperature that the paper tried, unless one foreign solid stayed favoured. The figures are rev-vdW-DF2's. Its new cases are too few for a pass. Of 6 processes that grew the metal, it grew it in 3, but all of those are just old cases with one more dose. In 6 that grew an oxide or a nitride, it grew no metal, but nothing else either. For 7 precursors, its temperatures of decomposition were a mean 219 K from the published ones (42% of the absolute temperature; +162 K with its sign), or 120 K (23%; +40 K) if their carbon can become graphite, against 85 K for guessing their median. Many of the published ones are only upper bounds, and one is disputed. On the old cases, which are no test of the changes, it grew the metal in 19 of the 24 that did (RPBE in 4, and rev-vdW-DF2 in 2 if every adsorbate crowds every other), and wrongly in 3 of the 11 that didn't. It was off by 78 K (16%; +58 K) in 18 lowest reported temperatures of growth, against 47 K for guessing, and by 267 K (50%; +255 K) in 8 of decomposition, or 126 K (24%; +37 K) with graphite, against 86 K. Temperatures outside 50 to 650 °C count as those ends, and without graphite 9 of the 15 precursors didn't decompose below 650 °C. Most of the processes that grew the metal burn the ligands of Ru, Rh or Ir, and none confirms the model's growth from a chloride, or of a silicide or an aluminide. The model also missed our pass mark on published processes for Co, Cu, Ni, Pt, W and four nitrides, with no silicide or aluminide among them. They were listed beforehand, but the model was then changed after runs on closely related cycles, and a few weren't calculated. In rev-vdW-DF2 it grew the metal in 13 of 15 that did (7 if every adsorbate crowds every other, and 4 in RPBE), though two of those were only a Cu precursor's own decomposition. The count stayed at 13 until more of nitrogen's steps were added, which made it 14, but that came after these results had been seen, so the gain is no test. It grew the metal in just 2 of 12 more that had been set aside as poorer tests. It grew a conducting nitride in 2 of 10 that did, and only from 450 °C. Of 28 that gave an oxide, another nitride or nothing, it wrongly grew the conductor in 11 (4 with that crowding), and nothing in 14. With O₂ or O₃ as the only co-reactant, all 12 processes of Co, Cu, Ni and W really gave oxides, but it gave the metal in 7. It was off by a mean 122 K (23% of the absolute temperature; +89 K with its sign) in 11 lowest reported temperatures of growth, most of all on the nitrides, against 79 K for guessing their median. In 11 temperatures of decomposition, many only bounds and none on Cu or Ni, it was off by 264 K (51%; +264 K), or 135 K (26%; +84 K) with graphite, against 66 K. Those figures count as 650 °C the 2 that didn't grow below that, and the 7 that didn't decompose (1 with graphite)."], "members": [{"member": "Al₃Ti(110)", "note": "TiBr3 leaves as fast as its vapour pressure in the model allows at 175 °C in rev-vdW-DF2; 200 to 250 °C in r²SCAN+rVV10; 200 to 225 °C in optB88-vdW. That rate is an upper bound, and the pressure can be several powers of ten off, so any etching, onset or end of growth there is unsure. At 125 °C in RPBE the cycles don't settle, but swing, and their mean is given. Such swings need the model's uniform layer, and may not be real. In rev-vdW-DF2 at 325 to 400 °C a dose converts or removes nearly all of the main solid in the one layer within reach, so with a deeper reach it might go on. Near or below the simulated amounts of C*, DFT's layers rebuild the face or react, so their saturation is unsure, and a real face may go on reacting.", "rev-vdW-DF2": 0.0, "r²SCAN+rVV10": 0.0, "optB88-vdW": 0.0, "RPBE": 0.0}, {"member": "γ-TiAl(110)", "note": "TiBr3 leaves as fast as its vapour pressure in the model allows at 200 °C in r²SCAN+rVV10; 200 to 225 °C in optB88-vdW. That rate is an upper bound, and the pressure can be several powers of ten off, so any etching, onset or end of growth there is unsure. Up to 400 °C the film is etched as TiBr3 in only some functionals (175 to 400 °C in RPBE), so that may be their error. At 175 °C that gas's vapour pressure is about 1e-5 Pa in rev-vdW-DF2, 1e-6 Pa in r²SCAN+rVV10, 1e-6 Pa in optB88-vdW and 1e11 Pa in RPBE. Near or below the simulated amounts of C*, DFT's layers rebuild the face or react, so their saturation is unsure, and a real face may go on reacting.", "rev-vdW-DF2": 0.0, "r²SCAN+rVV10": 0.0, "optB88-vdW": 0.0, "RPBE": 0.0}], "agreement": {"margin": 25.0, "all methods but RPBE": {"on_each_member's_sign": {"agree": 0, "disagree": 0, "too_close_to_tell": 2}, "on_each_pair's_order": {"agree": 0, "disagree": 0, "too_close_to_tell": 1}}, "all methods": {"on_each_member's_sign": {"agree": 0, "disagree": 0, "too_close_to_tell": 2}, "on_each_pair's_order": {"agree": 0, "disagree": 0, "too_close_to_tell": 1}}, "r²SCAN+rVV10 against rev-vdW-DF2": {"on_each_member's_sign": {"agree": 0, "disagree": 0, "too_close_to_tell": 2}, "on_each_pair's_order": {"agree": 0, "disagree": 0, "too_close_to_tell": 1}, "mean_difference": 0.0, "mean_absolute_difference_as_percent_of_the_mean_size": null, "mean_absolute_difference_in_changes_between_members_as_percent_of_their_mean_size": null}, "optB88-vdW against rev-vdW-DF2": {"on_each_member's_sign": {"agree": 0, "disagree": 0, "too_close_to_tell": 2}, "on_each_pair's_order": {"agree": 0, "disagree": 0, "too_close_to_tell": 1}, "mean_difference": 0.0, "mean_absolute_difference_as_percent_of_the_mean_size": null, "mean_absolute_difference_in_changes_between_members_as_percent_of_their_mean_size": null}, "RPBE against rev-vdW-DF2": {"on_each_member's_sign": {"agree": 0, "disagree": 0, "too_close_to_tell": 2}, "on_each_pair's_order": {"agree": 0, "disagree": 0, "too_close_to_tell": 1}, "mean_difference": 0.0, "mean_absolute_difference_as_percent_of_the_mean_size": null, "mean_absolute_difference_in_changes_between_members_as_percent_of_their_mean_size": null}}}]}